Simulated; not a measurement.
{"formula": "CaGa2(SeO3)4", "space_group": "P-1", "property": "elastic stiffness", "method": {"name": "r²SCAN, from the stresses under strains of about 1% with the atoms relaxed, at 0 K", "program": "dft", "known_error": "In our tests of r²SCAN on semiconductors and insulators without moments, the bulk modulus was typically 6% from the measured one (167 crystals), and the shear modulus 4%, mostly too high (57)."}, "notes": ["The constants are the independent ones, in Voigt's notation, with x along a and y in the plane of a and b.", "The first three moduli are a polycrystal's, as Hill's means of Reuss's and Voigt's bounds, and they give the sound speeds and the Debye temperature. The hydrostatic bulk modulus is a single crystal's, in the limit of zero pressure. The minimum conductivity is Cahill's estimate of what vibrations alone would carry in the same solid fully disordered, at high temperature, and isn't the crystal's.", "An elastically stable crystal can still have unstable vibrations.", "The remaining notes are on the crystal's structure and ground state.", "The gap in r²SCAN is typically 20 to 30% too narrow, by our tests."], "structure": {"cell": {"a": 5.108, "b": 6.839, "c": 14.503, "alpha": 85.51, "beta": 88.85, "gamma": 83.54}, "sites": [["Ca", "2i", 0.0748, 0.001, 0.2497], ["Ga", "1a", 0, 0, 0], ["Ga", "1b", 0, 0, 0.5], ["Ga", "2i", 0.4615, 0.4969, 0.2506], ["Se", "2i", 0.0379, 0.4459, 0.8798], ["Se", "2i", 0.0408, 0.5534, 0.6195], ["Se", "2i", 0.4593, 0.1897, 0.5898], ["Se", "2i", 0.4815, 0.1905, 0.0883], ["O", "2i", 0.0055, 0.2823, 0.972], ["O", "2i", 0.0783, 0.7132, 0.5264], ["O", "2i", 0.1041, 0.6597, 0.2084], ["O", "2i", 0.1825, 0.6582, 0.7082], ["O", "2i", 0.1968, 0.0573, 0.6106], ["O", "2i", 0.2145, 0.9339, 0.887], ["O", "2i", 0.2892, 0.4016, 0.3609], ["O", "2i", 0.2937, 0.0005, 0.4125], ["O", "2i", 0.3005, 0.9955, 0.0845], ["O", "2i", 0.3709, 0.4081, 0.8613], ["O", "2i", 0.3815, 0.2466, 0.1982], ["O", "2i", 0.4926, 0.7594, 0.2987]], "relaxed_in": "r²SCAN", "starting_structure": "a guess, made by putting other elements into another crystal's structure, and relaxing or resizing it with learned potentials"}, "values": {"bulk_modulus_GPa": 64.2, "shear_modulus_GPa": 35.8, "young_modulus_GPa": 90.7, "poisson_ratio": 0.26, "elastically_stable": true, "elastic_constants_GPa": {"C11": 151, "C12": 43.1, "C13": 44.5, "C22": 87.4, "C23": 43.5, "C33": 101, "C44": 41.8, "C55": 39.5, "C66": 38.2, "C14": -5.8, "C15": 0.2, "C16": 7.2, "C24": 8.2, "C25": -6.4, "C26": 4.1, "C34": 8.2, "C35": 2.6, "C36": 8.2, "C45": 8.0, "C46": -0.8, "C56": 6.1}, "density_g_per_cm3": 4.55, "hydrostatic_bulk_modulus_GPa": 61.5, "bulk_modulus_bounds_GPa": [61.5, 66.9], "shear_modulus_bounds_GPa": [33.9, 37.8], "universal_anisotropy_index": 0.67, "bulk_over_shear_modulus": 1.79, "young_moduli_along_x_y_z_GPa": [120, 61.3, 73.8], "linear_compressibilities_along_x_y_z_per_TPa": [2.75, 7.76, 5.73], "longitudinal_sound_speed_km_per_s": 4.96, "transverse_sound_speed_km_per_s": 2.81, "mean_sound_speed_km_per_s": 3.12, "debye_temperature_K": 393, "minimum_lattice_thermal_conductivity_W_per_m_K": 1.1}, "ground_state": {"method": "r²SCAN", "program": "dft", "energy_above_hull_meV_per_atom": 0, "magnetic_order": "none"}, "run_times": {"this_property": ["r²SCAN relaxation in a fixed cell for the elastic constants, 13 runs (38 atoms, 40 k-points): from 50 s to 1.8 min (both of those: 6 steps) on 16 vCPUs (Intel Xeon), summing to 15 min."]}}